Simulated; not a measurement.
{"series": "Wet etching by H₃O⁺ (hydrolysis), with 3 further water molecules: Ge–OH, with H or GeH₃ on the centre", "what_changes": "the number of GeH₃ groups on the centre", "about": "These values are gathered from the members' own records, and the series may have further members that aren't given here. A pair of members is compared in the methods that have both. The methods disagree on it if two put it in opposite orders, each by more than any stated margin, and it's otherwise too close to tell if one is within that margin. Signs are counted likewise. A percentage is null where the mean size is within the margin. Agreement between methods doesn't show that they're right.", "quantities": [{"quantity": "the free-energy barrier at 25 °C, in kJ/mol, as the largest rise from the separate reactants, their complex or an intermediate", "methods_and_checks": ["Each cluster is a free molecule, whose name gives the bond that breaks after a dash, or as atoms 1 and 2 of its SMILES, and one step's rate isn't a film's etch rate. The functionals' values are def2-TZVPD single points by PySCF 2.15.1, in SMD water unless another continuum is named, on B3LYP-D4's structures, which a learned potential proposed, and with B3LYP-D4's vibrations. Any CCSD(T) is Psi4 1.11's DLPNO, with MP2's correction to the basis limit and ωB97M-V's solvation. The separate reactants are the cluster alone, and the etchant with its waters, each at 1 mol/L but for water, which is pure. Every method's barrier is along the path whose top is the lowest found by ωB97M-V, though it may start from a minimum beside that path, and every method's highest free energy is on that same path, which needn't be the lowest by the other methods. These calculations missed their check against measurements. ωB97M-V's barriers are 13 kJ/mol (17%) off on average for molecules in water, and order 49 of 53 clearly different pairs rightly, but its differences are about as far off as the measured ones are large. Against films' etch rates it's 27 kJ/mol (30%) off for Si, Ge and their compounds, and 44 (54%) too low for metals' oxides. It orders only 24 of 35 clear pairs of films rightly, and wrongly makes nitride faster than silica in dilute HF, and Ge slower than Si in H₂O₂.", "Water's own path also runs in such a bath, so a barrier above water's doesn't mean that this etchant slows the step."], "members": [{"member": "GeH₃–OH", "note": "Associative.", "ωB97M-V": 34.2, "PBE0-D3(BJ)": 32.1, "r²SCAN-D4": 29.4, "LC-ωPBE-D3(BJ)": 36.2, "CCSD(T)": 38.8, "ωB97M-V in C-PCM": 33.4}, {"member": "GeH₂(GeH₃)–OH", "note": "Associative. Its record lists a doubt.", "ωB97M-V": 28.1, "PBE0-D3(BJ)": 28.1, "r²SCAN-D4": 30.8, "LC-ωPBE-D3(BJ)": 29.6, "ωB97M-V in C-PCM": 42.5}, {"member": "GeH(GeH₃)₂–OH", "note": "Associative. Its record lists a doubt.", "ωB97M-V": 25.2, "PBE0-D3(BJ)": 26.2, "r²SCAN-D4": 31.0, "LC-ωPBE-D3(BJ)": 27.1, "ωB97M-V in C-PCM": 48.3}, {"member": "Ge(GeH₃)₃–OH", "note": "Associative. Its record lists a doubt.", "ωB97M-V": 32.0, "PBE0-D3(BJ)": 31.9, "r²SCAN-D4": 30.9, "LC-ωPBE-D3(BJ)": 31.5, "ωB97M-V in C-PCM": 40.0}], "agreement": {"margin": 4.0, "all methods": {"on_each_member's_sign": {"agree": 4, "disagree": 0}, "on_each_pair's_order": {"agree": 0, "disagree": 4, "too_close_to_tell": 2}}, "PBE0-D3(BJ) against ωB97M-V": {"on_each_member's_sign": {"agree": 4, "disagree": 0}, "on_each_pair's_order": {"agree": 2, "disagree": 0, "too_close_to_tell": 4}, "mean_difference": -0.3, "mean_absolute_difference_as_percent_of_the_mean_size": 2.7, "mean_absolute_difference_in_changes_between_members_as_percent_of_their_mean_size": 30.4}, "r²SCAN-D4 against ωB97M-V": {"on_each_member's_sign": {"agree": 4, "disagree": 0}, "on_each_pair's_order": {"agree": 0, "disagree": 0, "too_close_to_tell": 6}, "mean_difference": 0.65, "mean_absolute_difference_as_percent_of_the_mean_size": 12.1, "mean_absolute_difference_in_changes_between_members_as_percent_of_their_mean_size": 115.2}, "LC-ωPBE-D3(BJ) against ωB97M-V": {"on_each_member's_sign": {"agree": 4, "disagree": 0}, "on_each_pair's_order": {"agree": 3, "disagree": 0, "too_close_to_tell": 3}, "mean_difference": 1.23, "mean_absolute_difference_as_percent_of_the_mean_size": 4.9, "mean_absolute_difference_in_changes_between_members_as_percent_of_their_mean_size": 25.6}, "ωB97M-V in C-PCM against ωB97M-V": {"on_each_member's_sign": {"agree": 4, "disagree": 0}, "on_each_pair's_order": {"agree": 0, "disagree": 3, "too_close_to_tell": 3}, "mean_difference": 11.2, "mean_absolute_difference_as_percent_of_the_mean_size": 38.7, "mean_absolute_difference_in_changes_between_members_as_percent_of_their_mean_size": 252.8}}}, {"quantity": "the path's highest free energy above the separate reactants at 25 °C, in kJ/mol", "methods_and_checks": ["Each cluster is a free molecule, whose name gives the bond that breaks after a dash, or as atoms 1 and 2 of its SMILES, and one step's rate isn't a film's etch rate. The functionals' values are def2-TZVPD single points by PySCF 2.15.1, in SMD water unless another continuum is named, on B3LYP-D4's structures, which a learned potential proposed, and with B3LYP-D4's vibrations. Any CCSD(T) is Psi4 1.11's DLPNO, with MP2's correction to the basis limit and ωB97M-V's solvation. The separate reactants are the cluster alone, and the etchant with its waters, each at 1 mol/L but for water, which is pure. Every method's barrier is along the path whose top is the lowest found by ωB97M-V, though it may start from a minimum beside that path, and every method's highest free energy is on that same path, which needn't be the lowest by the other methods. These calculations missed their check against measurements. ωB97M-V's barriers are 13 kJ/mol (17%) off on average for molecules in water, and order 49 of 53 clearly different pairs rightly, but its differences are about as far off as the measured ones are large. Against films' etch rates it's 27 kJ/mol (30%) off for Si, Ge and their compounds, and 44 (54%) too low for metals' oxides. It orders only 24 of 35 clear pairs of films rightly, and wrongly makes nitride faster than silica in dilute HF, and Ge slower than Si in H₂O₂.", "Water's own path also runs in such a bath, so a barrier above water's doesn't mean that this etchant slows the step."], "members": [{"member": "GeH₃–OH", "ωB97M-V": 34.2, "PBE0-D3(BJ)": 32.1, "r²SCAN-D4": 29.4, "LC-ωPBE-D3(BJ)": 36.2, "CCSD(T)": 38.8, "ωB97M-V in C-PCM": 33.4}, {"member": "GeH₂(GeH₃)–OH", "ωB97M-V": 28.1, "PBE0-D3(BJ)": 28.1, "r²SCAN-D4": 30.8, "LC-ωPBE-D3(BJ)": 29.6, "ωB97M-V in C-PCM": 42.5}, {"member": "GeH(GeH₃)₂–OH", "ωB97M-V": 25.2, "PBE0-D3(BJ)": 26.2, "r²SCAN-D4": 31.0, "LC-ωPBE-D3(BJ)": 27.1, "ωB97M-V in C-PCM": 48.3}, {"member": "Ge(GeH₃)₃–OH", "ωB97M-V": 32.0, "PBE0-D3(BJ)": 31.9, "r²SCAN-D4": 30.9, "LC-ωPBE-D3(BJ)": 31.5, "ωB97M-V in C-PCM": 40.0}], "agreement": {"margin": 4.0, "all methods": {"on_each_member's_sign": {"agree": 4, "disagree": 0}, "on_each_pair's_order": {"agree": 0, "disagree": 4, "too_close_to_tell": 2}}, "PBE0-D3(BJ) against ωB97M-V": {"on_each_member's_sign": {"agree": 4, "disagree": 0}, "on_each_pair's_order": {"agree": 2, "disagree": 0, "too_close_to_tell": 4}, "mean_difference": -0.3, "mean_absolute_difference_as_percent_of_the_mean_size": 2.7, "mean_absolute_difference_in_changes_between_members_as_percent_of_their_mean_size": 30.4}, "r²SCAN-D4 against ωB97M-V": {"on_each_member's_sign": {"agree": 4, "disagree": 0}, "on_each_pair's_order": {"agree": 0, "disagree": 0, "too_close_to_tell": 6}, "mean_difference": 0.65, "mean_absolute_difference_as_percent_of_the_mean_size": 12.1, "mean_absolute_difference_in_changes_between_members_as_percent_of_their_mean_size": 115.2}, "LC-ωPBE-D3(BJ) against ωB97M-V": {"on_each_member's_sign": {"agree": 4, "disagree": 0}, "on_each_pair's_order": {"agree": 3, "disagree": 0, "too_close_to_tell": 3}, "mean_difference": 1.23, "mean_absolute_difference_as_percent_of_the_mean_size": 4.9, "mean_absolute_difference_in_changes_between_members_as_percent_of_their_mean_size": 25.6}, "ωB97M-V in C-PCM against ωB97M-V": {"on_each_member's_sign": {"agree": 4, "disagree": 0}, "on_each_pair's_order": {"agree": 0, "disagree": 3, "too_close_to_tell": 3}, "mean_difference": 11.2, "mean_absolute_difference_as_percent_of_the_mean_size": 38.7, "mean_absolute_difference_in_changes_between_members_as_percent_of_their_mean_size": 252.8}}}]}